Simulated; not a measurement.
{"reaction": "Ir(acac)(CO)2 + H2O2 → Ir(OOH)(CO)2 + Hacac", "what": "Protolysis in the gas: the OOH of H2O2 takes the place of acac on Ir, and that leaves with its H.", "abbreviations": {"Hacac": "acetylacetone (enol), C5H8O2", "acac": "acetylacetonate, C5H7O2"}, "about": "One reaction of two uncharged molecules in the gas. The first is a precursor for atomic layer or chemical vapour deposition, a fragment of one or the product of its earlier exchanges, and the other a co-reactant, etchant, by-product or radical that it may meet. Such reactions run where doses overlap, and are only analogues of those on a surface. The reaction was listed by rule, so the same pair may react faster in another way, and its molecules may never have been made. Each is taken as a monomer, though some, such as BH3 and many of Al's, dimerise. Formulas show which atoms are joined, and no multiple bonds.", "method": {"program": "PySCF 2.15.1, in Gaussian basis sets with density fitting. Elements beyond Kr have scalar-relativistic core potentials, and lighter ones no relativity.", "search": "The learned potential OrbMol-v2 searched each molecule's shapes, conformers and spins. It sought the path from random guesses with the bonds half made, and by drawing the free molecules together, and followed each saddle down on both sides. Isomers of one complex are taken to interconvert freely.", "structures": "The lowest few forms of each molecule and the lowest path's saddles were relaxed in ωB97X-D3(BJ), in def2-TZVP with def2-SVP on C and H. So were that path's intermediates, and the reactants' complex and the deepest one where the potential binds them by over 34 kJ/mol, in one whole spin. That functional also gave the harmonic vibrations (by finite differences), the dipoles, the Mayer bond orders and the Hirshfeld charges, whose free atoms are spherical, spin-restricted Hartree–Fock ones.", "energies": "Single points on those structures in def2-TZVPD, with no counterpoise correction. ωB97M-V is the main method, and each molecule has the spin that is lowest in it. Open shells are unrestricted, and so is a singlet saddle, pair's complex or molecule with a partly filled d shell, where ωB97X-D3(BJ) finds that lower. Those states were tested for stability only in that functional, from which the others start. The d⁰ molecules of Cr, Ru and Os were tested too, unless a doubt says otherwise, but are taken as open shells only where all four functionals prefer that by 8 kJ/mol or more, since exact exchange favours it. Other singlet molecules are restricted and untested. r²SCAN has no exact exchange, and usually puts barriers too low. Spin–orbit coupling is left out, but for the levels of free O, OH and halogen atoms, which are from separate first-order PBE0 runs in our DFT code.", "thermal_terms": "Ideal gases at 1 bar, of rigid rotors with unscaled harmonic vibrations, each in one conformer. The entropy of modes under about 100 cm⁻¹ is damped by Grimme's formula. All the methods share these terms.", "rates": "Transition-state theory from the free reactants over each saddle, with Eckart's tunnelling. That is in series with their meeting, as hard spheres 5 Å across, and with the products' parting, by detailed balance with such a meeting (or for a single product, with its falling apart at kT/h). They're forward rates, in the limit of high pressure, with any complex in a steady state. An error of 10 kJ/mol changes one eightfold at 300 °C. The shared entropies' error can be tenfold too, and isn't in the spread."}, "known_errors": ["Against measurements on small molecules, ωB97M-V missed three of our five marks. Its reaction enthalpies are off by 7 kJ/mol on average (8%) in 27 cases with no transition metal, which passed, and by 20 (24%) in 14 with one, which missed. Its 16 rates of abstraction are off threefold on average, which passed. Its 12 other rates are off twentyfold, and their changes between like cases by 106%, which missed. The worst are its only two of transition metals: Ti(NMe2)4 with NH3 is ten million times too slow, for no known reason, and Fe(CO)4 with H2, which changes spin, 20,000 times too fast. Its 20 activation energies are off by 7 kJ/mol (42%), which missed. In that order CCSD(T), which lacks that Ti case, is off by 6%, 16%, elevenfold, eightfold and 21%. Four more cases have no calculated rate. Nearly all the rates are of silanes and germanes, and none is of Mo, W, Ru, Rh or Ir, nor of an exchange between centres, a silylation, an addition to an oxo or a transfer of O.", "In 47 random cases with a rate, most of them small, a separate search from other random starts gave one over ten times higher in 1 (2%), by 300,000 times, and over ten times lower in 2.", "DFT refines only the potential's lowest saddle for a stage, unless that fails. "], "molecules": {"Ir(acac)(CO)2": {"spin": "singlet", "reacting_bonds": ["Ir–O 2.04 Å, order 0.47; summed over that group's 2 donor atoms, 0.94"], "charges_e": ["Ir +0.09"], "dipole_D": 4.24, "symmetry_number": 2}, "H2O2": {"spin": "singlet", "reacting_bonds": ["H–O 0.97 Å, order 0.98"], "dipole_D": 1.85, "symmetry_number": 2}, "Ir(OOH)(CO)2": {"spin": "singlet", "reacting_bonds": ["Ir–O 2.00 Å, order 0.60; summed over that group's 2 donor atoms, 0.97"], "charges_e": ["Ir +0.08"], "dipole_D": 2.22, "symmetry_number": 1}, "Hacac": {"spin": "singlet", "reacting_bonds": ["H–O 1.01 Å, order 0.86"], "dipole_D": 3.23, "symmetry_number": 1}}, "reaction_enthalpy_at_298_K_kJ_mol": {"ωB97M-V": 103.3, "PW6B95-D3(BJ)": 100.6, "PBE0-D3(BJ)": 100.7, "r²SCAN-D4": 92.3, "range": "11.0 kJ/mol, 11% of their mean size", "signs": "agree"}, "of_which_zero_point_kJ_mol": 1.8, "reaction_entropy_at_298_K_J_mol_K": 28.9, "ωB97M-V_reaction_free_energy_at_1_bar_kJ_mol": {"100 °C": 92.0, "200 °C": 88.4, "300 °C": 84.8, "400 °C": 81.1}, "paths": [{"whole_spin": "singlet", "tries": 88, "path": "The lowest found. A lower one may exist.", "stages": [{"saddle_between": "the reactants' complex and the products' complex, by descents on the potential, whose saddle is like this one", "imaginary_mode_cm-1": "26i", "enthalpy_over_the_free_reactants_at_298_K_kJ_mol": {"ωB97M-V": 37.7, "PW6B95-D3(BJ)": 42.9, "PBE0-D3(BJ)": 34.5, "r²SCAN-D4": 26.5, "range": "16.4 kJ/mol, 46% of their mean size", "signs": "agree"}, "of_which_zero_point_kJ_mol": -0.8, "entropy_at_298_K_J_mol_K": -164.2, "parting": ["Ir–O 2.04 Å, order 0.41; summed over that group's 2 donor atoms, 0.44", "H–O 1.10 Å, order 0.68"], "forming": ["Ir–O 2.09 Å, order 0.39; summed over that group's 2 donor atoms, 0.42", "H–O 1.33 Å, order 0.36"], "charge_on_the_first_reactants_atoms_e": -0.05, "structure_Å": "Ir 0.00 0.00 0.00; C -1.21 -3.80 1.25; H -1.76 -3.67 0.30; H -0.31 -4.39 1.03; H -1.84 -4.35 1.96; C -0.78 -2.45 1.77; O -0.02 -1.80 0.97; C -1.20 -2.04 3.03; H -1.88 -2.72 3.55; C -0.80 -0.89 3.77; C -1.42 -0.70 5.14; H -0.63 -0.80 5.90; H -1.81 0.33 5.22; H -2.22 -1.42 5.36; O 0.03 -0.01 3.44; C -1.30 -0.48 -1.22; O -2.11 -0.79 -1.96; C 0.14 1.65 -0.79; O 0.23 2.69 -1.26; O 2.50 -0.39 1.43; H 3.23 0.25 1.50; O 1.38 0.49 1.50; H 0.82 0.16 2.39"}], "lowest_complexes_found": [{"what": "the products' complex", "enthalpy_over_the_free_reactants_at_298_K_kJ_mol": {"ωB97M-V": 31.6, "PW6B95-D3(BJ)": 34.5, "PBE0-D3(BJ)": 33.2, "r²SCAN-D4": 20.4, "range": "14.1 kJ/mol, 47% of their mean size", "signs": "agree"}, "entropy_at_298_K_J_mol_K": -145.8, "parting": ["Ir–O 2.12 Å, order 0.29", "H–O 3.96 Å, order 0.00"], "forming": ["Ir–O 2.01 Å, order 0.61; summed over that group's 2 donor atoms, 0.66", "H–O 0.99 Å, order 0.90"], "charge_on_the_first_reactants_atoms_e": 0.15}]}], "rates": {"°C": [100, 200, 300, 400], "log10_rate_constant_cm3_per_molecule_and_s": {"ωB97M-V": [-22.5, -19.5, -18.3, -17.6], "PW6B95-D3(BJ)": [-22.1, -19.7, -18.7, -18.0], "PBE0-D3(BJ)": [-22.1, -19.2, -18.0, -17.3], "r²SCAN-D4": [-20.9, -18.3, -17.2, -16.7], "range": [1.6, 1.4, 1.5, 1.3]}, "ωB97M-V_log10_chance_per_collision": [-13.1, -10.1, -8.9, -8.3], "ωB97M-V_limited_at_300_°C_by": "a saddle", "ωB97M-V_tunnelling_factor_at_the_highest_saddle": [1.0, 1.0, 1.0, 1.0]}, "doubts": ["Some of these results are doubtful; see the notes after them."], "notes_on_the_results": {"doubts": ["On the potential the singlet saddle's descent towards the reactants stops in a strained form, about 33 kJ/mol over them. The way between the two wasn't sought, so the barrier may be higher."]}, "run_times": ["search over shapes, conformers and spins, with the learned potential OrbMol-v2, 4 runs (4 to 19 atoms): 14 to 107 s each on 4 vCPUs (AMD EPYC).", "ωB97X-D3(BJ) relaxations and vibrations, and single points in four functionals, in PySCF, 2 runs (8 to 19 atoms): 1,615 to 3,938 s each on 16 vCPUs (AMD EPYC, Intel Xeon).", "ωB97X-D3(BJ) relaxations and vibrations, and single points in four functionals, in PySCF (4 atoms): 23 s on 4 vCPUs (AMD EPYC).", "ωB97X-D3(BJ) relaxations and vibrations, and single points in four functionals, in PySCF (15 atoms): 399 s on 8 vCPUs (AMD EPYC).", "search for a reaction's path, with the learned potential OrbMol-v2 (23 atoms): 1,070 s on 16 vCPUs (AMD EPYC).", "ωB97X-D3(BJ) saddle search and vibrations, and single points in four functionals, in PySCF (23 atoms): 6,461 s on 16 vCPUs (AMD EPYC).", "ωB97X-D3(BJ) relaxation of a complex, its vibrations, and single points in four functionals, in PySCF (23 atoms): 3,119 s on 16 vCPUs (AMD EPYC).", "search for forms with the ligands in other places, with the learned potential OrbMol-v2 (8 atoms): 25 s on 4 vCPUs (Intel Xeon)."]}